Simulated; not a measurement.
{"fragment": "HF", "formula": "HF", "covered_by": "F*, about 5.7 a nm²", "face": "IrSi(011)", "about": "Part of a network of reactions for the thermal atomic layer deposition of IrSi on itself. The slab was cut from the crystal at rev-vdW-DF2's lattice (a = 5.556, b = 3.295, c = 6.265 Å), and is 7.4 Å thick, with its lowest 50% of atoms held and Si outermost. In rev-vdW-DF2 it had the lowest surface energy, by only 1 to 3%, of 38 endings of 9 low-index faces that aren't polar, each in its smallest cell, at chemical potentials midway between those of the film's equilibria with its two neighbouring solids. In rev-vdW-DF2's tests of this slab with Cl, CO and an adatom, a finer k-mesh than the energies' moved an energy of adsorption by up to 0.03 eV (1.6%), and more held layers by 0.07 eV (4.1%), where the percentages are of those energies' mean size.", "method": "Plane-wave PAW DFT. rev-vdW-DF2 made the structures and vibrations, from starts that learned potentials proposed, and r²SCAN+rVV10, optB88-vdW and RPBE are single points on those structures. optB88-vdW is close kin to rev-vdW-DF2, so their agreement shows little. RPBE has no dispersion, so it binds large fragments too weakly, to the slab and to each other. A star marks what is adsorbed. Energies are electronic, with no zero-point energy unless they say so. PET-MAD ran with D3 dispersion.", "no_result": "In DFT no start left it on the surface with the layer and the slab whole, and with no bond to a spectator that would count here as another species. That doesn't show that it can't bind.", "run_times": ["a search for a fragment's layers with the learned potential PET-MAD (120 atoms): 2,787 s on 16 vCPUs (AMD EPYC).", "anneals by molecular dynamics, and relaxations with a learned potential, and not DFT (105 atoms): 103 s on one shared H100.", "relaxations with a learned potential, and not DFT, 2 runs (105 to 107 atoms): 1 to 2 s each on one shared H100.", "rev-vdW-DF2 relaxation of a slab, 8 runs (105 to 107 atoms): 91 to 300 s each on 16 vCPUs (AMD EPYC, Intel Xeon).", "rev-vdW-DF2 single point on a slab, with a search for lower electronic states, 2 runs (105 atoms): 42 to 375 s each on 16 vCPUs (AMD EPYC).", "a search for a fragment's poses with the learned potential PET-MAD (98 atoms): 310 s on 16 vCPUs (Intel Xeon).", "a search for a fragment's poses among spectators with the learned potential PET-MAD (107 atoms): 658 s on 16 vCPUs (AMD EPYC).", "r²SCAN+rVV10 single point on a slab, with a search for lower electronic states (105 atoms): 220 s on 16 vCPUs (AMD EPYC).", "optB88-vdW single point on a slab, with a search for lower electronic states (105 atoms): 52 s on 16 vCPUs (AMD EPYC).", "RPBE single point on a slab, with a search for lower electronic states (105 atoms): 39 s on 16 vCPUs (AMD EPYC)."]}